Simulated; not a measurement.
{"step": "cyclo[CH2CH2CH2CH2CH2CH2]* → cyclo[CH2CH2CH2CH2CH2CH]* + H*", "face": "Mo(321)", "method": "r²SCAN+rVV10 single points in two plane-wave PAW programs, our DFT code and VASP 6.6.1 (at 600 eV, mostly on its GW or hard potentials, with real-space projectors and from a rough start in RPBE), on a saddle and the minima on its two sides, as rev-vdW-DF2 made them from a learned potential's path. They share the slab of 66 atoms, the k-mesh and the smearing. Both values are without spin, so that they can be compared. rev-vdW-DF2 found no moment at the saddle, though r²SCAN may have a lower, magnetic state. The minima needn't be the lowest states of the reactants and products, and a star marks what is adsorbed. This tests the programs, and says nothing of the functional's own error.", "bonded": {"before": "no bond to the slab", "top": "C to 1 Mo; H to 1 Mo", "after": "C to 1 Mo; H to 3 Mo; H to 1 Mo"}, "top_above_the_minimum_before_it_eV": {"our DFT code": 0.421, "VASP": 0.417, "difference": "0.004 eV, 1.0% of their mean size"}, "top_above_the_minimum_after_it_eV": {"our DFT code": 0.655, "VASP": 0.66, "difference": "0.005 eV, 0.8% of their mean size"}, "run_times": ["r²SCAN+rVV10 single point on a slab in our DFT code, with a search for lower electronic states, 3 runs (84 atoms): 161 to 765 s each on 16 vCPUs (AMD EPYC, Intel Xeon)."]}